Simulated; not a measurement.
{"series": "Thermal ALD on Pt(111) with H2O", "what_changes": "the metal's precursor", "about": "These values are gathered from the members' own records, and the series may have further members that aren't given here. A pair of members is compared in the methods that have both. The methods disagree on it if two put it in opposite orders, each by more than any stated margin, and it's otherwise too close to tell if one is within that margin. Signs are counted likewise. A percentage is null where the mean size is within the margin. Agreement between methods doesn't show that they're right.", "quantities": [{"quantity": "the lowest temperature at which the film grows, limited or not, in K", "methods_and_checks": ["Our own mean-field simulations of thermal ALD on one face of the film, every 25 °C from 50 to 650 °C, with rate constants from plane-wave DFT: rev-vdW-DF2's structures and vibrations, and each functional's single points. Doses are 10 Pa of the precursor for 2 s and 100 Pa of each co-reactant for 10 s. optB88-vdW is close kin to rev-vdW-DF2, and RPBE has no dispersion, which can give a molecule a false barrier to landing. The model has only the film's own surface and buries free carbon only where a quantity says so, so it can miss the decomposition that ends a real window. It assumes that by-products never return, so that an uphill cycle can run, that a dose of Si or B limits itself, and that just one layer of a compound film can react in a cycle, and mixes freely. It also assumes that H and a co-reactant's own species don't crowd the precursor's, though in DFT's layers they do. Many windows rest on that, so a note gives rev-vdW-DF2's value with shared crowding where it differs. Each cycle has its own list of steps, whose choice can change a carbon-bearing precursor's growth hundreds of times, and decide whether there is any. A full layer can jam, since a step's products need their whole size in it, which can give a false lack of growth. Growth can be very sensitive to those sizes: making one residue 7% smaller cut one cycle's a hundredfold, and giving fragments that differ only in H their own sizes, in place of one, moved some onsets by over 200 K, in several functionals alike. Growth counts as the film's where it's near its composition, the precursor doesn't go on depositing with its residues, and no one foreign solid stays favoured, with over one atom a nm² of its foreign elements on the face, through all the doses (in unlimited growth, the precursor's) of the last cycle, or of most of the last ones where they swing. One usually is after some dose, so a real film may be impure. Growth doesn't count as self-limited where a longer dose of the precursor, or of a co-reactant with Al or Zn, was found to raise the deposit steeply, to several layers. All four functionals put every checked deposition from a halide, a carbonyl or RuO4 too far uphill, by about half of its enthalpy's mean size, so a lack of growth, or etching, may be false even where they agree. This model missed our pass mark against published processes (70% of each outcome right, and temperatures within 50 K, better than guessing their median and 75% in order). So did an earlier version, whose cases guided its changes. It ran at its own doses, on flat faces, and is fitted to no case, but wasn't built blind to any. Growth counted, self-limited or not, at any temperature that the paper tried, unless one foreign solid stayed favoured. The figures are rev-vdW-DF2's. Its new cases are too few for a pass. Of 6 processes that grew the metal, it grew it in 3, but all of those are just old cases with one more dose. In 6 that grew an oxide or a nitride, it grew no metal, but nothing else either. For 7 precursors, its temperatures of decomposition were a mean 219 K from the published ones (42% of the absolute temperature; +162 K with its sign), or 120 K (23%; +40 K) if their carbon can become graphite, against 85 K for guessing their median. Many of the published ones are only upper bounds, and one is disputed. On the old cases, which are no test of the changes, it grew the metal in 19 of the 24 that did (RPBE in 4, and rev-vdW-DF2 in 2 if every adsorbate crowds every other), and wrongly in 3 of the 11 that didn't. It was off by 78 K (16%; +58 K) in 18 lowest reported temperatures of growth, against 47 K for guessing, and by 267 K (50%; +255 K) in 8 of decomposition, or 126 K (24%; +37 K) with graphite, against 86 K. Temperatures outside 50 to 650 °C count as those ends, and without graphite 9 of the 15 precursors didn't decompose below 650 °C. Most of the processes that grew the metal burn the ligands of Ru, Rh or Ir, and none confirms the model's growth from a chloride, or of a silicide or an aluminide. The model also missed our pass mark on published processes for Co, Cu, Ni, Pt, W and four nitrides, with no silicide or aluminide among them. They were listed beforehand, but the model was then changed after runs on closely related cycles, and a few weren't calculated. In rev-vdW-DF2 it grew the metal in 13 of 15 that did (7 if every adsorbate crowds every other, and 4 in RPBE), though two of those were only a Cu precursor's own decomposition. The count stayed at 13 until more of nitrogen's steps were added, which made it 14, but that came after these results had been seen, so the gain is no test. It grew the metal in just 2 of 12 more that had been set aside as poorer tests. It grew a conducting nitride in 2 of 10 that did, and only from 450 °C. Of 28 that gave an oxide, another nitride or nothing, it wrongly grew the conductor in 11 (4 with that crowding), and nothing in 14. With O₂ or O₃ as the only co-reactant, all 12 processes of Co, Cu, Ni and W really gave oxides, but it gave the metal in 7. It was off by a mean 122 K (23% of the absolute temperature; +89 K with its sign) in 11 lowest reported temperatures of growth, most of all on the nitrides, against 79 K for guessing their median. In 11 temperatures of decomposition, many only bounds and none on Cu or Ni, it was off by 264 K (51%; +264 K), or 135 K (26%; +84 K) with graphite, against 66 K. Those figures count as 650 °C the 2 that didn't grow below that, and the 7 that didn't decompose (1 with graphite)."], "members": [{"member": "Pt(CH2CHCH2)2", "note": "None up to 923 K in rev-vdW-DF2, optB88-vdW and RPBE. Perhaps lower in r²SCAN+rVV10. The cycles already deposit from 323 K in rev-vdW-DF2 (solid C), 323 K in optB88-vdW (solid C) and 473 K in RPBE (solid C), and only the favouring of that solid keeps this from counting. How much of it would form wasn't calculated. As the precursor lands, a ligand already lets go of much of its hold on the metal, so its binding includes that, and its first barriers aren't those of the whole molecule. Whether a search finds such a form is partly chance, and can make similar precursors' binding differ by over 2 eV. The precursor's carbon has no sink in the model's main runs, so any that stays shuts the face, and limits the growth by assumption. A lack of deposition by the precursor alone, or a window's upper end, is therefore no sign that it's stable. In the other limit, if its carbon can also become graphite with no barrier, which may be too easy, the precursor alone first goes on depositing at 50 °C in rev-vdW-DF2. Only bare C atoms and chains become graphite, so any other fragments can jam the face, and delay that by over 100 K. Growth counts as self-limited at 300 to 325 °C in rev-vdW-DF2; 375 to 400 °C in r²SCAN+rVV10; 250 to 275 °C in optB88-vdW, though it's unlimited at a lower temperature. Only thresholds tell the two apart, so it may still rise in step with the dose. ", "r²SCAN+rVV10": 323.0}, {"member": "Pt(CH3)2(CO)2", "note": "None up to 923 K in rev-vdW-DF2, r²SCAN+rVV10, optB88-vdW and RPBE. The cycles already deposit from 398 K in rev-vdW-DF2 (solid C), 398 K in r²SCAN+rVV10 (solid C), 398 K in optB88-vdW (solid C) and 373 K in RPBE (solid C), and only the favouring of that solid keeps this from counting. How much of it would form wasn't calculated. The precursor's carbon has no sink in the model's main runs, so any that stays shuts the face, and limits the growth by assumption. A lack of deposition by the precursor alone, or a window's upper end, is therefore no sign that it's stable. In the other limit, if its carbon can also become graphite with no barrier, which may be too easy, the precursor alone first goes on depositing at 125 °C in rev-vdW-DF2. Only bare C atoms and chains become graphite, so any other fragments can jam the face, and delay that by over 100 K."}, {"member": "Pt(CH3)2(cod)", "note": "None up to 923 K in RPBE. With shared crowding, none. The cycles already deposit from 623 K in rev-vdW-DF2 (solid C), 648 K in r²SCAN+rVV10 (solid C) and 673 K in optB88-vdW (solid C), and only the favouring of that solid keeps this from counting. How much of it would form wasn't calculated. As the precursor lands, a ligand already lets go of much of its hold on the metal, so its binding includes that, and its first barriers aren't those of the whole molecule. Whether a search finds such a form is partly chance, and can make similar precursors' binding differ by over 2 eV. The precursor's carbon has no sink in the model's main runs, so any that stays shuts the face, and limits the growth by assumption. A lack of deposition by the precursor alone, or a window's upper end, is therefore no sign that it's stable. In the other limit, if its carbon can also become graphite with no barrier, which may be too easy, the precursor alone first goes on depositing at 450 °C in rev-vdW-DF2. Only bare C atoms and chains become graphite, so any other fragments can jam the face, and delay that by over 100 K.", "rev-vdW-DF2": 723.0, "r²SCAN+rVV10": 698.0, "optB88-vdW": 723.0}, {"member": "Pt(CH3)3Cp", "note": "None up to 923 K in RPBE. With shared crowding, none. The cycles already deposit from 673 K in rev-vdW-DF2 (solid C), 648 K in r²SCAN+rVV10 (solid C) and 698 K in optB88-vdW (solid C), and only the favouring of that solid keeps this from counting. How much of it would form wasn't calculated. As the precursor lands, a ligand already lets go of much of its hold on the metal, so its binding includes that, and its first barriers aren't those of the whole molecule. Whether a search finds such a form is partly chance, and can make similar precursors' binding differ by over 2 eV. The precursor's carbon has no sink in the model's main runs, so any that stays shuts the face, and limits the growth by assumption. A lack of deposition by the precursor alone, or a window's upper end, is therefore no sign that it's stable. In the other limit, if its carbon can also become graphite with no barrier, which may be too easy, the precursor alone first goes on depositing at 425 °C in rev-vdW-DF2. Only bare C atoms and chains become graphite, so any other fragments can jam the face, and delay that by over 100 K.", "rev-vdW-DF2": 698.0, "r²SCAN+rVV10": 698.0, "optB88-vdW": 723.0}, {"member": "Pt(MeCp)(CH3)3", "note": "None up to 923 K in RPBE. With shared crowding, none. The cycles already deposit from 648 K in rev-vdW-DF2 (solid C) and 648 K in optB88-vdW (solid C), and only the favouring of that solid keeps this from counting. How much of it would form wasn't calculated. The precursor's carbon has no sink in the model's main runs, so any that stays shuts the face, and limits the growth by assumption. A lack of deposition by the precursor alone, or a window's upper end, is therefore no sign that it's stable. In the other limit, if its carbon can also become graphite with no barrier, which may be too easy, the precursor alone first goes on depositing at 425 °C in rev-vdW-DF2. Only bare C atoms and chains become graphite, so any other fragments can jam the face, and delay that by over 100 K. At 450 °C in r²SCAN+rVV10 the cycles don't settle, but swing, and their mean is given. Such swings need the model's uniform layer, and may not be real.", "rev-vdW-DF2": 723.0, "r²SCAN+rVV10": 723.0, "optB88-vdW": 723.0}, {"member": "Pt(PF3)4", "note": "None up to 923 K in RPBE. Perhaps lower in rev-vdW-DF2, r²SCAN+rVV10 and optB88-vdW.", "rev-vdW-DF2": 323.0, "r²SCAN+rVV10": 323.0, "optB88-vdW": 323.0}, {"member": "Pt(acac)2", "note": "None up to 923 K in RPBE. With shared crowding, 773 K. The cycles already deposit from 523 K in rev-vdW-DF2 (solid C), 548 K in r²SCAN+rVV10 (solid C) and 523 K in optB88-vdW (solid C), and only the favouring of that solid keeps this from counting. How much of it would form wasn't calculated. At 375 °C rev-vdW-DF2 favours solid C after Pt(acac)2, by 1.14 eV an atom. The model keeps such atoms on top, for another dose to remove, so a real film may be less pure, or that solid. The precursor's carbon has no sink in the model's main runs, so any that stays shuts the face, and limits the growth by assumption. A lack of deposition by the precursor alone, or a window's upper end, is therefore no sign that it's stable. In the other limit, if its carbon can also become graphite with no barrier, which may be too easy, the precursor alone first goes on depositing at 175 °C in rev-vdW-DF2. Only bare C atoms and chains become graphite, so any other fragments can jam the face, and delay that by over 100 K.", "rev-vdW-DF2": 623.0, "r²SCAN+rVV10": 598.0, "optB88-vdW": 623.0}, {"member": "PtF6", "note": "None up to 923 K in rev-vdW-DF2, r²SCAN+rVV10 and RPBE. The cycles already deposit from 373 K in r²SCAN+rVV10 (solid PtO2) and 373 K in optB88-vdW (solid PtO2), and only the favouring of that solid keeps this from counting. How much of it would form wasn't calculated. PtF4 or PtF5 leaves as fast as its vapour pressure in the model allows at 50 to 75 °C in rev-vdW-DF2; 175 to 225 °C in r²SCAN+rVV10; 125 to 150 °C in optB88-vdW. That rate is an upper bound, and the pressure can be several powers of ten off, so any etching, onset or end of growth there is unsure. Near or below the simulated amounts of O*, DFT's layers rebuild the face or react, so their saturation is unsure, and a real face may go on reacting.", "optB88-vdW": 448.0}], "agreement": {"margin": 25.0, "all methods": {"on_each_member's_sign": {"agree": 5, "disagree": 0}, "on_each_pair's_order": {"agree": 7, "disagree": 0, "too_close_to_tell": 3}}, "optB88-vdW against r²SCAN+rVV10": {"on_each_member's_sign": {"agree": 5, "disagree": 0}, "on_each_pair's_order": {"agree": 7, "disagree": 0, "too_close_to_tell": 3}, "mean_difference": 15.0, "mean_absolute_difference_as_percent_of_the_mean_size": 2.5, "mean_absolute_difference_in_changes_between_members_as_percent_of_their_mean_size": 8.3}, "rev-vdW-DF2 against r²SCAN+rVV10": {"on_each_member's_sign": {"agree": 5, "disagree": 0}, "on_each_pair's_order": {"agree": 7, "disagree": 0, "too_close_to_tell": 3}, "mean_difference": 10.0, "mean_absolute_difference_as_percent_of_the_mean_size": 1.6, "mean_absolute_difference_in_changes_between_members_as_percent_of_their_mean_size": 8.3}}}, {"quantity": "the lowest temperature at which the precursor by itself goes on depositing its metal, or a carbide, nitride, oxide or phosphide of it, in K", "methods_and_checks": ["Our own mean-field simulations of thermal ALD on one face of the film, every 25 °C from 50 to 650 °C, with rate constants from plane-wave DFT: rev-vdW-DF2's structures and vibrations, and each functional's single points. Doses are 10 Pa of the precursor for 2 s and 100 Pa of each co-reactant for 10 s. optB88-vdW is close kin to rev-vdW-DF2, and RPBE has no dispersion, which can give a molecule a false barrier to landing. The model has only the film's own surface and buries free carbon only where a quantity says so, so it can miss the decomposition that ends a real window. It assumes that by-products never return, so that an uphill cycle can run, that a dose of Si or B limits itself, and that just one layer of a compound film can react in a cycle, and mixes freely. It also assumes that H and a co-reactant's own species don't crowd the precursor's, though in DFT's layers they do. Many windows rest on that, so a note gives rev-vdW-DF2's value with shared crowding where it differs. Each cycle has its own list of steps, whose choice can change a carbon-bearing precursor's growth hundreds of times, and decide whether there is any. A full layer can jam, since a step's products need their whole size in it, which can give a false lack of growth. Growth can be very sensitive to those sizes: making one residue 7% smaller cut one cycle's a hundredfold, and giving fragments that differ only in H their own sizes, in place of one, moved some onsets by over 200 K, in several functionals alike. Growth counts as the film's where it's near its composition, the precursor doesn't go on depositing with its residues, and no one foreign solid stays favoured, with over one atom a nm² of its foreign elements on the face, through all the doses (in unlimited growth, the precursor's) of the last cycle, or of most of the last ones where they swing. One usually is after some dose, so a real film may be impure. Growth doesn't count as self-limited where a longer dose of the precursor, or of a co-reactant with Al or Zn, was found to raise the deposit steeply, to several layers. All four functionals put every checked deposition from a halide, a carbonyl or RuO4 too far uphill, by about half of its enthalpy's mean size, so a lack of growth, or etching, may be false even where they agree. This model missed our pass mark against published processes (70% of each outcome right, and temperatures within 50 K, better than guessing their median and 75% in order). So did an earlier version, whose cases guided its changes. It ran at its own doses, on flat faces, and is fitted to no case, but wasn't built blind to any. Growth counted, self-limited or not, at any temperature that the paper tried, unless one foreign solid stayed favoured. The figures are rev-vdW-DF2's. Its new cases are too few for a pass. Of 6 processes that grew the metal, it grew it in 3, but all of those are just old cases with one more dose. In 6 that grew an oxide or a nitride, it grew no metal, but nothing else either. For 7 precursors, its temperatures of decomposition were a mean 219 K from the published ones (42% of the absolute temperature; +162 K with its sign), or 120 K (23%; +40 K) if their carbon can become graphite, against 85 K for guessing their median. Many of the published ones are only upper bounds, and one is disputed. On the old cases, which are no test of the changes, it grew the metal in 19 of the 24 that did (RPBE in 4, and rev-vdW-DF2 in 2 if every adsorbate crowds every other), and wrongly in 3 of the 11 that didn't. It was off by 78 K (16%; +58 K) in 18 lowest reported temperatures of growth, against 47 K for guessing, and by 267 K (50%; +255 K) in 8 of decomposition, or 126 K (24%; +37 K) with graphite, against 86 K. Temperatures outside 50 to 650 °C count as those ends, and without graphite 9 of the 15 precursors didn't decompose below 650 °C. Most of the processes that grew the metal burn the ligands of Ru, Rh or Ir, and none confirms the model's growth from a chloride, or of a silicide or an aluminide. The model also missed our pass mark on published processes for Co, Cu, Ni, Pt, W and four nitrides, with no silicide or aluminide among them. They were listed beforehand, but the model was then changed after runs on closely related cycles, and a few weren't calculated. In rev-vdW-DF2 it grew the metal in 13 of 15 that did (7 if every adsorbate crowds every other, and 4 in RPBE), though two of those were only a Cu precursor's own decomposition. The count stayed at 13 until more of nitrogen's steps were added, which made it 14, but that came after these results had been seen, so the gain is no test. It grew the metal in just 2 of 12 more that had been set aside as poorer tests. It grew a conducting nitride in 2 of 10 that did, and only from 450 °C. Of 28 that gave an oxide, another nitride or nothing, it wrongly grew the conductor in 11 (4 with that crowding), and nothing in 14. With O₂ or O₃ as the only co-reactant, all 12 processes of Co, Cu, Ni and W really gave oxides, but it gave the metal in 7. It was off by a mean 122 K (23% of the absolute temperature; +89 K with its sign) in 11 lowest reported temperatures of growth, most of all on the nitrides, against 79 K for guessing their median. In 11 temperatures of decomposition, many only bounds and none on Cu or Ni, it was off by 264 K (51%; +264 K), or 135 K (26%; +84 K) with graphite, against 66 K. Those figures count as 650 °C the 2 that didn't grow below that, and the 7 that didn't decompose (1 with graphite)."], "members": [{"member": "Pt(CH2CHCH2)2", "note": "Perhaps lower in rev-vdW-DF2, r²SCAN+rVV10 and optB88-vdW. As the precursor lands, a ligand already lets go of much of its hold on the metal, so its binding includes that, and its first barriers aren't those of the whole molecule. Whether a search finds such a form is partly chance, and can make similar precursors' binding differ by over 2 eV. The precursor's carbon has no sink in the model's main runs, so any that stays shuts the face, and limits the growth by assumption. A lack of deposition by the precursor alone, or a window's upper end, is therefore no sign that it's stable. In the other limit, if its carbon can also become graphite with no barrier, which may be too easy, the precursor alone first goes on depositing at 50 °C in rev-vdW-DF2. Only bare C atoms and chains become graphite, so any other fragments can jam the face, and delay that by over 100 K.", "rev-vdW-DF2": 323.0, "r²SCAN+rVV10": 323.0, "optB88-vdW": 323.0, "RPBE": 473.0}, {"member": "Pt(CH3)2(CO)2", "note": "With shared crowding, 473 K. The precursor's carbon has no sink in the model's main runs, so any that stays shuts the face, and limits the growth by assumption. A lack of deposition by the precursor alone, or a window's upper end, is therefore no sign that it's stable. In the other limit, if its carbon can also become graphite with no barrier, which may be too easy, the precursor alone first goes on depositing at 125 °C in rev-vdW-DF2. Only bare C atoms and chains become graphite, so any other fragments can jam the face, and delay that by over 100 K.", "rev-vdW-DF2": 398.0, "r²SCAN+rVV10": 398.0, "optB88-vdW": 398.0, "RPBE": 398.0}, {"member": "Pt(CH3)2(cod)", "note": "No temperature can be given in rev-vdW-DF2, r²SCAN+rVV10, optB88-vdW and RPBE. As the precursor lands, a ligand already lets go of much of its hold on the metal, so its binding includes that, and its first barriers aren't those of the whole molecule. Whether a search finds such a form is partly chance, and can make similar precursors' binding differ by over 2 eV. The precursor's carbon has no sink in the model's main runs, so any that stays shuts the face, and limits the growth by assumption. A lack of deposition by the precursor alone, or a window's upper end, is therefore no sign that it's stable. In the other limit, if its carbon can also become graphite with no barrier, which may be too easy, the precursor alone first goes on depositing at 450 °C in rev-vdW-DF2. Only bare C atoms and chains become graphite, so any other fragments can jam the face, and delay that by over 100 K."}, {"member": "Pt(CH3)3Cp", "note": "No temperature can be given in rev-vdW-DF2, r²SCAN+rVV10 and RPBE. As the precursor lands, a ligand already lets go of much of its hold on the metal, so its binding includes that, and its first barriers aren't those of the whole molecule. Whether a search finds such a form is partly chance, and can make similar precursors' binding differ by over 2 eV. The precursor's carbon has no sink in the model's main runs, so any that stays shuts the face, and limits the growth by assumption. A lack of deposition by the precursor alone, or a window's upper end, is therefore no sign that it's stable. In the other limit, if its carbon can also become graphite with no barrier, which may be too easy, the precursor alone first goes on depositing at 425 °C in rev-vdW-DF2. Only bare C atoms and chains become graphite, so any other fragments can jam the face, and delay that by over 100 K.", "optB88-vdW": 923.0}, {"member": "Pt(MeCp)(CH3)3", "note": "No temperature can be given in rev-vdW-DF2, r²SCAN+rVV10 and RPBE. The precursor's carbon has no sink in the model's main runs, so any that stays shuts the face, and limits the growth by assumption. A lack of deposition by the precursor alone, or a window's upper end, is therefore no sign that it's stable. In the other limit, if its carbon can also become graphite with no barrier, which may be too easy, the precursor alone first goes on depositing at 425 °C in rev-vdW-DF2. Only bare C atoms and chains become graphite, so any other fragments can jam the face, and delay that by over 100 K.", "optB88-vdW": 923.0}, {"member": "Pt(PF3)4", "note": "None up to 923 K in RPBE. Perhaps lower in rev-vdW-DF2, r²SCAN+rVV10 and optB88-vdW.", "rev-vdW-DF2": 323.0, "r²SCAN+rVV10": 323.0, "optB88-vdW": 323.0}, {"member": "Pt(acac)2", "note": "No temperature can be given in rev-vdW-DF2 and RPBE. The precursor's carbon has no sink in the model's main runs, so any that stays shuts the face, and limits the growth by assumption. A lack of deposition by the precursor alone, or a window's upper end, is therefore no sign that it's stable. In the other limit, if its carbon can also become graphite with no barrier, which may be too easy, the precursor alone first goes on depositing at 175 °C in rev-vdW-DF2. Only bare C atoms and chains become graphite, so any other fragments can jam the face, and delay that by over 100 K.", "r²SCAN+rVV10": 673.0, "optB88-vdW": 598.0}, {"member": "PtF6", "note": "None up to 923 K in rev-vdW-DF2, r²SCAN+rVV10, optB88-vdW and RPBE. PtF4 leaves as fast as its vapour pressure in the model allows at 50 to 75 °C in rev-vdW-DF2; 175 °C in r²SCAN+rVV10; 125 °C in optB88-vdW. That rate is an upper bound, and the pressure can be several powers of ten off, so any etching, onset or end of growth there is unsure."}], "agreement": {"margin": 25.0, "all methods but RPBE": {"on_each_member's_sign": {"agree": 4, "disagree": 0}, "on_each_pair's_order": {"agree": 5, "disagree": 0, "too_close_to_tell": 1}}, "all methods": {"on_each_member's_sign": {"agree": 4, "disagree": 0}, "on_each_pair's_order": {"agree": 4, "disagree": 1, "too_close_to_tell": 1}}, "r²SCAN+rVV10 against optB88-vdW": {"on_each_member's_sign": {"agree": 4, "disagree": 0}, "on_each_pair's_order": {"agree": 5, "disagree": 0, "too_close_to_tell": 1}, "mean_difference": 18.8, "mean_absolute_difference_as_percent_of_the_mean_size": 4.6, "mean_absolute_difference_in_changes_between_members_as_percent_of_their_mean_size": 25.0}, "rev-vdW-DF2 against optB88-vdW": {"on_each_member's_sign": {"agree": 3, "disagree": 0}, "on_each_pair's_order": {"agree": 2, "disagree": 0, "too_close_to_tell": 1}, "mean_difference": 0.0, "mean_absolute_difference_as_percent_of_the_mean_size": 0.0, "mean_absolute_difference_in_changes_between_members_as_percent_of_their_mean_size": 0.0}, "RPBE against optB88-vdW": {"on_each_member's_sign": {"agree": 2, "disagree": 0}, "on_each_pair's_order": {"agree": 0, "disagree": 1}, "mean_difference": 75.0, "mean_absolute_difference_as_percent_of_the_mean_size": 20.8, "mean_absolute_difference_in_changes_between_members_as_percent_of_their_mean_size": 200.0}}}, {"quantity": "the lowest temperature at which one dose of the precursor by itself leaves a C atom a nm² in broken ligands, in K", "methods_and_checks": ["Our own mean-field simulations of thermal ALD on one face of the film, every 25 °C from 50 to 650 °C, with rate constants from plane-wave DFT: rev-vdW-DF2's structures and vibrations, and each functional's single points. Doses are 10 Pa of the precursor for 2 s and 100 Pa of each co-reactant for 10 s. optB88-vdW is close kin to rev-vdW-DF2, and RPBE has no dispersion, which can give a molecule a false barrier to landing. The model has only the film's own surface and buries free carbon only where a quantity says so, so it can miss the decomposition that ends a real window. It assumes that by-products never return, so that an uphill cycle can run, that a dose of Si or B limits itself, and that just one layer of a compound film can react in a cycle, and mixes freely. It also assumes that H and a co-reactant's own species don't crowd the precursor's, though in DFT's layers they do. Many windows rest on that, so a note gives rev-vdW-DF2's value with shared crowding where it differs. Each cycle has its own list of steps, whose choice can change a carbon-bearing precursor's growth hundreds of times, and decide whether there is any. A full layer can jam, since a step's products need their whole size in it, which can give a false lack of growth. Growth can be very sensitive to those sizes: making one residue 7% smaller cut one cycle's a hundredfold, and giving fragments that differ only in H their own sizes, in place of one, moved some onsets by over 200 K, in several functionals alike. Growth counts as the film's where it's near its composition, the precursor doesn't go on depositing with its residues, and no one foreign solid stays favoured, with over one atom a nm² of its foreign elements on the face, through all the doses (in unlimited growth, the precursor's) of the last cycle, or of most of the last ones where they swing. One usually is after some dose, so a real film may be impure. Growth doesn't count as self-limited where a longer dose of the precursor, or of a co-reactant with Al or Zn, was found to raise the deposit steeply, to several layers. All four functionals put every checked deposition from a halide, a carbonyl or RuO4 too far uphill, by about half of its enthalpy's mean size, so a lack of growth, or etching, may be false even where they agree. This model missed our pass mark against published processes (70% of each outcome right, and temperatures within 50 K, better than guessing their median and 75% in order). So did an earlier version, whose cases guided its changes. It ran at its own doses, on flat faces, and is fitted to no case, but wasn't built blind to any. Growth counted, self-limited or not, at any temperature that the paper tried, unless one foreign solid stayed favoured. The figures are rev-vdW-DF2's. Its new cases are too few for a pass. Of 6 processes that grew the metal, it grew it in 3, but all of those are just old cases with one more dose. In 6 that grew an oxide or a nitride, it grew no metal, but nothing else either. For 7 precursors, its temperatures of decomposition were a mean 219 K from the published ones (42% of the absolute temperature; +162 K with its sign), or 120 K (23%; +40 K) if their carbon can become graphite, against 85 K for guessing their median. Many of the published ones are only upper bounds, and one is disputed. On the old cases, which are no test of the changes, it grew the metal in 19 of the 24 that did (RPBE in 4, and rev-vdW-DF2 in 2 if every adsorbate crowds every other), and wrongly in 3 of the 11 that didn't. It was off by 78 K (16%; +58 K) in 18 lowest reported temperatures of growth, against 47 K for guessing, and by 267 K (50%; +255 K) in 8 of decomposition, or 126 K (24%; +37 K) with graphite, against 86 K. Temperatures outside 50 to 650 °C count as those ends, and without graphite 9 of the 15 precursors didn't decompose below 650 °C. Most of the processes that grew the metal burn the ligands of Ru, Rh or Ir, and none confirms the model's growth from a chloride, or of a silicide or an aluminide. The model also missed our pass mark on published processes for Co, Cu, Ni, Pt, W and four nitrides, with no silicide or aluminide among them. They were listed beforehand, but the model was then changed after runs on closely related cycles, and a few weren't calculated. In rev-vdW-DF2 it grew the metal in 13 of 15 that did (7 if every adsorbate crowds every other, and 4 in RPBE), though two of those were only a Cu precursor's own decomposition. The count stayed at 13 until more of nitrogen's steps were added, which made it 14, but that came after these results had been seen, so the gain is no test. It grew the metal in just 2 of 12 more that had been set aside as poorer tests. It grew a conducting nitride in 2 of 10 that did, and only from 450 °C. Of 28 that gave an oxide, another nitride or nothing, it wrongly grew the conductor in 11 (4 with that crowding), and nothing in 14. With O₂ or O₃ as the only co-reactant, all 12 processes of Co, Cu, Ni and W really gave oxides, but it gave the metal in 7. It was off by a mean 122 K (23% of the absolute temperature; +89 K with its sign) in 11 lowest reported temperatures of growth, most of all on the nitrides, against 79 K for guessing their median. In 11 temperatures of decomposition, many only bounds and none on Cu or Ni, it was off by 264 K (51%; +264 K), or 135 K (26%; +84 K) with graphite, against 66 K. Those figures count as 650 °C the 2 that didn't grow below that, and the 7 that didn't decompose (1 with graphite)."], "members": [{"member": "Pt(CH2CHCH2)2", "note": "Perhaps lower in rev-vdW-DF2, r²SCAN+rVV10 and optB88-vdW. As the precursor lands, a ligand already lets go of much of its hold on the metal, so its binding includes that, and its first barriers aren't those of the whole molecule. Whether a search finds such a form is partly chance, and can make similar precursors' binding differ by over 2 eV. The precursor's carbon has no sink in the model's main runs, so any that stays shuts the face, and limits the growth by assumption. A lack of deposition by the precursor alone, or a window's upper end, is therefore no sign that it's stable. In the other limit, if its carbon can also become graphite with no barrier, which may be too easy, the precursor alone first goes on depositing at 50 °C in rev-vdW-DF2. Only bare C atoms and chains become graphite, so any other fragments can jam the face, and delay that by over 100 K.", "rev-vdW-DF2": 323.0, "r²SCAN+rVV10": 323.0, "optB88-vdW": 323.0, "RPBE": 348.0}, {"member": "Pt(CH3)2(CO)2", "note": "Perhaps lower in rev-vdW-DF2, r²SCAN+rVV10, optB88-vdW and RPBE. The precursor's carbon has no sink in the model's main runs, so any that stays shuts the face, and limits the growth by assumption. A lack of deposition by the precursor alone, or a window's upper end, is therefore no sign that it's stable. In the other limit, if its carbon can also become graphite with no barrier, which may be too easy, the precursor alone first goes on depositing at 125 °C in rev-vdW-DF2. Only bare C atoms and chains become graphite, so any other fragments can jam the face, and delay that by over 100 K.", "rev-vdW-DF2": 323.0, "r²SCAN+rVV10": 323.0, "optB88-vdW": 323.0, "RPBE": 323.0}, {"member": "Pt(CH3)2(cod)", "note": "None up to 923 K in RPBE. Perhaps lower in rev-vdW-DF2, r²SCAN+rVV10 and optB88-vdW. As the precursor lands, a ligand already lets go of much of its hold on the metal, so its binding includes that, and its first barriers aren't those of the whole molecule. Whether a search finds such a form is partly chance, and can make similar precursors' binding differ by over 2 eV. The precursor's carbon has no sink in the model's main runs, so any that stays shuts the face, and limits the growth by assumption. A lack of deposition by the precursor alone, or a window's upper end, is therefore no sign that it's stable. In the other limit, if its carbon can also become graphite with no barrier, which may be too easy, the precursor alone first goes on depositing at 450 °C in rev-vdW-DF2. Only bare C atoms and chains become graphite, so any other fragments can jam the face, and delay that by over 100 K.", "rev-vdW-DF2": 323.0, "r²SCAN+rVV10": 323.0, "optB88-vdW": 323.0}, {"member": "Pt(CH3)3Cp", "note": "None up to 923 K in RPBE. Perhaps lower in rev-vdW-DF2, r²SCAN+rVV10 and optB88-vdW. As the precursor lands, a ligand already lets go of much of its hold on the metal, so its binding includes that, and its first barriers aren't those of the whole molecule. Whether a search finds such a form is partly chance, and can make similar precursors' binding differ by over 2 eV. The precursor's carbon has no sink in the model's main runs, so any that stays shuts the face, and limits the growth by assumption. A lack of deposition by the precursor alone, or a window's upper end, is therefore no sign that it's stable. In the other limit, if its carbon can also become graphite with no barrier, which may be too easy, the precursor alone first goes on depositing at 425 °C in rev-vdW-DF2. Only bare C atoms and chains become graphite, so any other fragments can jam the face, and delay that by over 100 K.", "rev-vdW-DF2": 323.0, "r²SCAN+rVV10": 323.0, "optB88-vdW": 323.0}, {"member": "Pt(MeCp)(CH3)3", "note": "None up to 923 K in RPBE. Perhaps lower in rev-vdW-DF2, r²SCAN+rVV10 and optB88-vdW. The precursor's carbon has no sink in the model's main runs, so any that stays shuts the face, and limits the growth by assumption. A lack of deposition by the precursor alone, or a window's upper end, is therefore no sign that it's stable. In the other limit, if its carbon can also become graphite with no barrier, which may be too easy, the precursor alone first goes on depositing at 425 °C in rev-vdW-DF2. Only bare C atoms and chains become graphite, so any other fragments can jam the face, and delay that by over 100 K.", "rev-vdW-DF2": 323.0, "r²SCAN+rVV10": 323.0, "optB88-vdW": 323.0}, {"member": "Pt(acac)2", "note": "None up to 923 K in RPBE. Perhaps lower in rev-vdW-DF2, r²SCAN+rVV10 and optB88-vdW. The precursor's carbon has no sink in the model's main runs, so any that stays shuts the face, and limits the growth by assumption. A lack of deposition by the precursor alone, or a window's upper end, is therefore no sign that it's stable. In the other limit, if its carbon can also become graphite with no barrier, which may be too easy, the precursor alone first goes on depositing at 175 °C in rev-vdW-DF2. Only bare C atoms and chains become graphite, so any other fragments can jam the face, and delay that by over 100 K.", "rev-vdW-DF2": 323.0, "r²SCAN+rVV10": 323.0, "optB88-vdW": 323.0}], "agreement": {"margin": 25.0, "all methods but RPBE": {"on_each_member's_sign": {"agree": 6, "disagree": 0}, "on_each_pair's_order": {"agree": 0, "disagree": 0, "too_close_to_tell": 15}}, "all methods": {"on_each_member's_sign": {"agree": 6, "disagree": 0}, "on_each_pair's_order": {"agree": 0, "disagree": 0, "too_close_to_tell": 15}}, "r²SCAN+rVV10 against rev-vdW-DF2": {"on_each_member's_sign": {"agree": 6, "disagree": 0}, "on_each_pair's_order": {"agree": 0, "disagree": 0, "too_close_to_tell": 15}, "mean_difference": 0.0, "mean_absolute_difference_as_percent_of_the_mean_size": 0.0, "mean_absolute_difference_in_changes_between_members_as_percent_of_their_mean_size": null}, "optB88-vdW against rev-vdW-DF2": {"on_each_member's_sign": {"agree": 6, "disagree": 0}, "on_each_pair's_order": {"agree": 0, "disagree": 0, "too_close_to_tell": 15}, "mean_difference": 0.0, "mean_absolute_difference_as_percent_of_the_mean_size": 0.0, "mean_absolute_difference_in_changes_between_members_as_percent_of_their_mean_size": null}, "RPBE against rev-vdW-DF2": {"on_each_member's_sign": {"agree": 2, "disagree": 0}, "on_each_pair's_order": {"agree": 0, "disagree": 0, "too_close_to_tell": 1}, "mean_difference": 12.5, "mean_absolute_difference_as_percent_of_the_mean_size": 3.9, "mean_absolute_difference_in_changes_between_members_as_percent_of_their_mean_size": null}}}, {"quantity": "the lowest temperature at which the precursor by itself goes on depositing if its carbon can also become graphite with no barrier, in K", "methods_and_checks": ["Our own mean-field simulations of thermal ALD on one face of the film, every 25 °C from 50 to 650 °C, with rate constants from plane-wave DFT: rev-vdW-DF2's structures and vibrations, and each functional's single points. Doses are 10 Pa of the precursor for 2 s and 100 Pa of each co-reactant for 10 s. optB88-vdW is close kin to rev-vdW-DF2, and RPBE has no dispersion, which can give a molecule a false barrier to landing. The model has only the film's own surface and buries free carbon only where a quantity says so, so it can miss the decomposition that ends a real window. It assumes that by-products never return, so that an uphill cycle can run, that a dose of Si or B limits itself, and that just one layer of a compound film can react in a cycle, and mixes freely. It also assumes that H and a co-reactant's own species don't crowd the precursor's, though in DFT's layers they do. Many windows rest on that, so a note gives rev-vdW-DF2's value with shared crowding where it differs. Each cycle has its own list of steps, whose choice can change a carbon-bearing precursor's growth hundreds of times, and decide whether there is any. A full layer can jam, since a step's products need their whole size in it, which can give a false lack of growth. Growth can be very sensitive to those sizes: making one residue 7% smaller cut one cycle's a hundredfold, and giving fragments that differ only in H their own sizes, in place of one, moved some onsets by over 200 K, in several functionals alike. Growth counts as the film's where it's near its composition, the precursor doesn't go on depositing with its residues, and no one foreign solid stays favoured, with over one atom a nm² of its foreign elements on the face, through all the doses (in unlimited growth, the precursor's) of the last cycle, or of most of the last ones where they swing. One usually is after some dose, so a real film may be impure. Growth doesn't count as self-limited where a longer dose of the precursor, or of a co-reactant with Al or Zn, was found to raise the deposit steeply, to several layers. All four functionals put every checked deposition from a halide, a carbonyl or RuO4 too far uphill, by about half of its enthalpy's mean size, so a lack of growth, or etching, may be false even where they agree. This model missed our pass mark against published processes (70% of each outcome right, and temperatures within 50 K, better than guessing their median and 75% in order). So did an earlier version, whose cases guided its changes. It ran at its own doses, on flat faces, and is fitted to no case, but wasn't built blind to any. Growth counted, self-limited or not, at any temperature that the paper tried, unless one foreign solid stayed favoured. The figures are rev-vdW-DF2's. Its new cases are too few for a pass. Of 6 processes that grew the metal, it grew it in 3, but all of those are just old cases with one more dose. In 6 that grew an oxide or a nitride, it grew no metal, but nothing else either. For 7 precursors, its temperatures of decomposition were a mean 219 K from the published ones (42% of the absolute temperature; +162 K with its sign), or 120 K (23%; +40 K) if their carbon can become graphite, against 85 K for guessing their median. Many of the published ones are only upper bounds, and one is disputed. On the old cases, which are no test of the changes, it grew the metal in 19 of the 24 that did (RPBE in 4, and rev-vdW-DF2 in 2 if every adsorbate crowds every other), and wrongly in 3 of the 11 that didn't. It was off by 78 K (16%; +58 K) in 18 lowest reported temperatures of growth, against 47 K for guessing, and by 267 K (50%; +255 K) in 8 of decomposition, or 126 K (24%; +37 K) with graphite, against 86 K. Temperatures outside 50 to 650 °C count as those ends, and without graphite 9 of the 15 precursors didn't decompose below 650 °C. Most of the processes that grew the metal burn the ligands of Ru, Rh or Ir, and none confirms the model's growth from a chloride, or of a silicide or an aluminide. The model also missed our pass mark on published processes for Co, Cu, Ni, Pt, W and four nitrides, with no silicide or aluminide among them. They were listed beforehand, but the model was then changed after runs on closely related cycles, and a few weren't calculated. In rev-vdW-DF2 it grew the metal in 13 of 15 that did (7 if every adsorbate crowds every other, and 4 in RPBE), though two of those were only a Cu precursor's own decomposition. The count stayed at 13 until more of nitrogen's steps were added, which made it 14, but that came after these results had been seen, so the gain is no test. It grew the metal in just 2 of 12 more that had been set aside as poorer tests. It grew a conducting nitride in 2 of 10 that did, and only from 450 °C. Of 28 that gave an oxide, another nitride or nothing, it wrongly grew the conductor in 11 (4 with that crowding), and nothing in 14. With O₂ or O₃ as the only co-reactant, all 12 processes of Co, Cu, Ni and W really gave oxides, but it gave the metal in 7. It was off by a mean 122 K (23% of the absolute temperature; +89 K with its sign) in 11 lowest reported temperatures of growth, most of all on the nitrides, against 79 K for guessing their median. In 11 temperatures of decomposition, many only bounds and none on Cu or Ni, it was off by 264 K (51%; +264 K), or 135 K (26%; +84 K) with graphite, against 66 K. Those figures count as 650 °C the 2 that didn't grow below that, and the 7 that didn't decompose (1 with graphite)."], "members": [{"member": "Pt(CH2CHCH2)2", "note": "Perhaps lower in rev-vdW-DF2, r²SCAN+rVV10 and optB88-vdW. As the precursor lands, a ligand already lets go of much of its hold on the metal, so its binding includes that, and its first barriers aren't those of the whole molecule. Whether a search finds such a form is partly chance, and can make similar precursors' binding differ by over 2 eV. The precursor's carbon has no sink in the model's main runs, so any that stays shuts the face, and limits the growth by assumption. A lack of deposition by the precursor alone, or a window's upper end, is therefore no sign that it's stable. In the other limit, if its carbon can also become graphite with no barrier, which may be too easy, the precursor alone first goes on depositing at 50 °C in rev-vdW-DF2. Only bare C atoms and chains become graphite, so any other fragments can jam the face, and delay that by over 100 K.", "rev-vdW-DF2": 323.0, "r²SCAN+rVV10": 323.0, "optB88-vdW": 323.0, "RPBE": 473.0}, {"member": "Pt(CH3)2(CO)2", "note": "With shared crowding, 473 K. The precursor's carbon has no sink in the model's main runs, so any that stays shuts the face, and limits the growth by assumption. A lack of deposition by the precursor alone, or a window's upper end, is therefore no sign that it's stable. In the other limit, if its carbon can also become graphite with no barrier, which may be too easy, the precursor alone first goes on depositing at 125 °C in rev-vdW-DF2. Only bare C atoms and chains become graphite, so any other fragments can jam the face, and delay that by over 100 K.", "rev-vdW-DF2": 398.0, "r²SCAN+rVV10": 398.0, "optB88-vdW": 398.0, "RPBE": 398.0}, {"member": "Pt(CH3)2(cod)", "note": "No temperature can be given in RPBE. With shared crowding, 673 K. As the precursor lands, a ligand already lets go of much of its hold on the metal, so its binding includes that, and its first barriers aren't those of the whole molecule. Whether a search finds such a form is partly chance, and can make similar precursors' binding differ by over 2 eV. The precursor's carbon has no sink in the model's main runs, so any that stays shuts the face, and limits the growth by assumption. A lack of deposition by the precursor alone, or a window's upper end, is therefore no sign that it's stable. In the other limit, if its carbon can also become graphite with no barrier, which may be too easy, the precursor alone first goes on depositing at 450 °C in rev-vdW-DF2. Only bare C atoms and chains become graphite, so any other fragments can jam the face, and delay that by over 100 K.", "rev-vdW-DF2": 723.0, "r²SCAN+rVV10": 773.0, "optB88-vdW": 673.0}, {"member": "Pt(CH3)3Cp", "note": "No temperature can be given in RPBE. With shared crowding, 723 K. As the precursor lands, a ligand already lets go of much of its hold on the metal, so its binding includes that, and its first barriers aren't those of the whole molecule. Whether a search finds such a form is partly chance, and can make similar precursors' binding differ by over 2 eV. The precursor's carbon has no sink in the model's main runs, so any that stays shuts the face, and limits the growth by assumption. A lack of deposition by the precursor alone, or a window's upper end, is therefore no sign that it's stable. In the other limit, if its carbon can also become graphite with no barrier, which may be too easy, the precursor alone first goes on depositing at 425 °C in rev-vdW-DF2. Only bare C atoms and chains become graphite, so any other fragments can jam the face, and delay that by over 100 K.", "rev-vdW-DF2": 698.0, "r²SCAN+rVV10": 773.0, "optB88-vdW": 698.0}, {"member": "Pt(MeCp)(CH3)3", "note": "No temperature can be given in RPBE. With shared crowding, 673 K. The precursor's carbon has no sink in the model's main runs, so any that stays shuts the face, and limits the growth by assumption. A lack of deposition by the precursor alone, or a window's upper end, is therefore no sign that it's stable. In the other limit, if its carbon can also become graphite with no barrier, which may be too easy, the precursor alone first goes on depositing at 425 °C in rev-vdW-DF2. Only bare C atoms and chains become graphite, so any other fragments can jam the face, and delay that by over 100 K.", "rev-vdW-DF2": 698.0, "r²SCAN+rVV10": 748.0, "optB88-vdW": 498.0}, {"member": "Pt(acac)2", "note": "No temperature can be given in RPBE. With shared crowding, 473 K. The precursor's carbon has no sink in the model's main runs, so any that stays shuts the face, and limits the growth by assumption. A lack of deposition by the precursor alone, or a window's upper end, is therefore no sign that it's stable. In the other limit, if its carbon can also become graphite with no barrier, which may be too easy, the precursor alone first goes on depositing at 175 °C in rev-vdW-DF2. Only bare C atoms and chains become graphite, so any other fragments can jam the face, and delay that by over 100 K.", "rev-vdW-DF2": 448.0, "r²SCAN+rVV10": 423.0, "optB88-vdW": 473.0}], "agreement": {"margin": 25.0, "all methods but RPBE": {"on_each_member's_sign": {"agree": 6, "disagree": 0}, "on_each_pair's_order": {"agree": 10, "disagree": 0, "too_close_to_tell": 5}}, "all methods": {"on_each_member's_sign": {"agree": 6, "disagree": 0}, "on_each_pair's_order": {"agree": 9, "disagree": 1, "too_close_to_tell": 5}}, "r²SCAN+rVV10 against rev-vdW-DF2": {"on_each_member's_sign": {"agree": 6, "disagree": 0}, "on_each_pair's_order": {"agree": 11, "disagree": 0, "too_close_to_tell": 4}, "mean_difference": 25.0, "mean_absolute_difference_as_percent_of_the_mean_size": 6.1, "mean_absolute_difference_in_changes_between_members_as_percent_of_their_mean_size": 22.2}, "optB88-vdW against rev-vdW-DF2": {"on_each_member's_sign": {"agree": 6, "disagree": 0}, "on_each_pair's_order": {"agree": 11, "disagree": 0, "too_close_to_tell": 4}, "mean_difference": -37.5, "mean_absolute_difference_as_percent_of_the_mean_size": 8.4, "mean_absolute_difference_in_changes_between_members_as_percent_of_their_mean_size": 40.5}, "RPBE against rev-vdW-DF2": {"on_each_member's_sign": {"agree": 2, "disagree": 0}, "on_each_pair's_order": {"agree": 0, "disagree": 1}, "mean_difference": 75.0, "mean_absolute_difference_as_percent_of_the_mean_size": 20.8, "mean_absolute_difference_in_changes_between_members_as_percent_of_their_mean_size": 200.0}}}, {"quantity": "the width of the film's window of self-limited growth up to 400 °C, in K (25 for each temperature in it)", "methods_and_checks": ["Our own mean-field simulations of thermal ALD on one face of the film, every 25 °C from 50 to 650 °C, with rate constants from plane-wave DFT: rev-vdW-DF2's structures and vibrations, and each functional's single points. Doses are 10 Pa of the precursor for 2 s and 100 Pa of each co-reactant for 10 s. optB88-vdW is close kin to rev-vdW-DF2, and RPBE has no dispersion, which can give a molecule a false barrier to landing. The model has only the film's own surface and buries free carbon only where a quantity says so, so it can miss the decomposition that ends a real window. It assumes that by-products never return, so that an uphill cycle can run, that a dose of Si or B limits itself, and that just one layer of a compound film can react in a cycle, and mixes freely. It also assumes that H and a co-reactant's own species don't crowd the precursor's, though in DFT's layers they do. Many windows rest on that, so a note gives rev-vdW-DF2's value with shared crowding where it differs. Each cycle has its own list of steps, whose choice can change a carbon-bearing precursor's growth hundreds of times, and decide whether there is any. A full layer can jam, since a step's products need their whole size in it, which can give a false lack of growth. Growth can be very sensitive to those sizes: making one residue 7% smaller cut one cycle's a hundredfold, and giving fragments that differ only in H their own sizes, in place of one, moved some onsets by over 200 K, in several functionals alike. Growth counts as the film's where it's near its composition, the precursor doesn't go on depositing with its residues, and no one foreign solid stays favoured, with over one atom a nm² of its foreign elements on the face, through all the doses (in unlimited growth, the precursor's) of the last cycle, or of most of the last ones where they swing. One usually is after some dose, so a real film may be impure. Growth doesn't count as self-limited where a longer dose of the precursor, or of a co-reactant with Al or Zn, was found to raise the deposit steeply, to several layers. All four functionals put every checked deposition from a halide, a carbonyl or RuO4 too far uphill, by about half of its enthalpy's mean size, so a lack of growth, or etching, may be false even where they agree. This model missed our pass mark against published processes (70% of each outcome right, and temperatures within 50 K, better than guessing their median and 75% in order). So did an earlier version, whose cases guided its changes. It ran at its own doses, on flat faces, and is fitted to no case, but wasn't built blind to any. Growth counted, self-limited or not, at any temperature that the paper tried, unless one foreign solid stayed favoured. The figures are rev-vdW-DF2's. Its new cases are too few for a pass. Of 6 processes that grew the metal, it grew it in 3, but all of those are just old cases with one more dose. In 6 that grew an oxide or a nitride, it grew no metal, but nothing else either. For 7 precursors, its temperatures of decomposition were a mean 219 K from the published ones (42% of the absolute temperature; +162 K with its sign), or 120 K (23%; +40 K) if their carbon can become graphite, against 85 K for guessing their median. Many of the published ones are only upper bounds, and one is disputed. On the old cases, which are no test of the changes, it grew the metal in 19 of the 24 that did (RPBE in 4, and rev-vdW-DF2 in 2 if every adsorbate crowds every other), and wrongly in 3 of the 11 that didn't. It was off by 78 K (16%; +58 K) in 18 lowest reported temperatures of growth, against 47 K for guessing, and by 267 K (50%; +255 K) in 8 of decomposition, or 126 K (24%; +37 K) with graphite, against 86 K. Temperatures outside 50 to 650 °C count as those ends, and without graphite 9 of the 15 precursors didn't decompose below 650 °C. Most of the processes that grew the metal burn the ligands of Ru, Rh or Ir, and none confirms the model's growth from a chloride, or of a silicide or an aluminide. The model also missed our pass mark on published processes for Co, Cu, Ni, Pt, W and four nitrides, with no silicide or aluminide among them. They were listed beforehand, but the model was then changed after runs on closely related cycles, and a few weren't calculated. In rev-vdW-DF2 it grew the metal in 13 of 15 that did (7 if every adsorbate crowds every other, and 4 in RPBE), though two of those were only a Cu precursor's own decomposition. The count stayed at 13 until more of nitrogen's steps were added, which made it 14, but that came after these results had been seen, so the gain is no test. It grew the metal in just 2 of 12 more that had been set aside as poorer tests. It grew a conducting nitride in 2 of 10 that did, and only from 450 °C. Of 28 that gave an oxide, another nitride or nothing, it wrongly grew the conductor in 11 (4 with that crowding), and nothing in 14. With O₂ or O₃ as the only co-reactant, all 12 processes of Co, Cu, Ni and W really gave oxides, but it gave the metal in 7. It was off by a mean 122 K (23% of the absolute temperature; +89 K with its sign) in 11 lowest reported temperatures of growth, most of all on the nitrides, against 79 K for guessing their median. In 11 temperatures of decomposition, many only bounds and none on Cu or Ni, it was off by 264 K (51%; +264 K), or 135 K (26%; +84 K) with graphite, against 66 K. Those figures count as 650 °C the 2 that didn't grow below that, and the 7 that didn't decompose (1 with graphite)."], "members": [{"member": "Pt(CH2CHCH2)2", "note": "As the precursor lands, a ligand already lets go of much of its hold on the metal, so its binding includes that, and its first barriers aren't those of the whole molecule. Whether a search finds such a form is partly chance, and can make similar precursors' binding differ by over 2 eV. The precursor's carbon has no sink in the model's main runs, so any that stays shuts the face, and limits the growth by assumption. A lack of deposition by the precursor alone, or a window's upper end, is therefore no sign that it's stable. In the other limit, if its carbon can also become graphite with no barrier, which may be too easy, the precursor alone first goes on depositing at 50 °C in rev-vdW-DF2. Only bare C atoms and chains become graphite, so any other fragments can jam the face, and delay that by over 100 K. Growth counts as self-limited at 300 to 325 °C in rev-vdW-DF2; 375 to 400 °C in r²SCAN+rVV10; 250 to 275 °C in optB88-vdW, though it's unlimited at a lower temperature. Only thresholds tell the two apart, so it may still rise in step with the dose. ", "rev-vdW-DF2": 0.0, "r²SCAN+rVV10": 25.0, "optB88-vdW": 0.0, "RPBE": 0.0}, {"member": "Pt(CH3)2(CO)2", "note": "The precursor's carbon has no sink in the model's main runs, so any that stays shuts the face, and limits the growth by assumption. A lack of deposition by the precursor alone, or a window's upper end, is therefore no sign that it's stable. In the other limit, if its carbon can also become graphite with no barrier, which may be too easy, the precursor alone first goes on depositing at 125 °C in rev-vdW-DF2. Only bare C atoms and chains become graphite, so any other fragments can jam the face, and delay that by over 100 K.", "rev-vdW-DF2": 0.0, "r²SCAN+rVV10": 0.0, "optB88-vdW": 0.0, "RPBE": 0.0}, {"member": "Pt(CH3)2(cod)", "note": "As the precursor lands, a ligand already lets go of much of its hold on the metal, so its binding includes that, and its first barriers aren't those of the whole molecule. Whether a search finds such a form is partly chance, and can make similar precursors' binding differ by over 2 eV. The precursor's carbon has no sink in the model's main runs, so any that stays shuts the face, and limits the growth by assumption. A lack of deposition by the precursor alone, or a window's upper end, is therefore no sign that it's stable. In the other limit, if its carbon can also become graphite with no barrier, which may be too easy, the precursor alone first goes on depositing at 450 °C in rev-vdW-DF2. Only bare C atoms and chains become graphite, so any other fragments can jam the face, and delay that by over 100 K.", "rev-vdW-DF2": 0.0, "r²SCAN+rVV10": 0.0, "optB88-vdW": 0.0, "RPBE": 0.0}, {"member": "Pt(CH3)3Cp", "note": "As the precursor lands, a ligand already lets go of much of its hold on the metal, so its binding includes that, and its first barriers aren't those of the whole molecule. Whether a search finds such a form is partly chance, and can make similar precursors' binding differ by over 2 eV. The precursor's carbon has no sink in the model's main runs, so any that stays shuts the face, and limits the growth by assumption. A lack of deposition by the precursor alone, or a window's upper end, is therefore no sign that it's stable. In the other limit, if its carbon can also become graphite with no barrier, which may be too easy, the precursor alone first goes on depositing at 425 °C in rev-vdW-DF2. Only bare C atoms and chains become graphite, so any other fragments can jam the face, and delay that by over 100 K.", "rev-vdW-DF2": 0.0, "r²SCAN+rVV10": 0.0, "optB88-vdW": 0.0, "RPBE": 0.0}, {"member": "Pt(MeCp)(CH3)3", "note": "The precursor's carbon has no sink in the model's main runs, so any that stays shuts the face, and limits the growth by assumption. A lack of deposition by the precursor alone, or a window's upper end, is therefore no sign that it's stable. In the other limit, if its carbon can also become graphite with no barrier, which may be too easy, the precursor alone first goes on depositing at 425 °C in rev-vdW-DF2. Only bare C atoms and chains become graphite, so any other fragments can jam the face, and delay that by over 100 K. At 450 °C in r²SCAN+rVV10 the cycles don't settle, but swing, and their mean is given. Such swings need the model's uniform layer, and may not be real.", "rev-vdW-DF2": 0.0, "r²SCAN+rVV10": 0.0, "optB88-vdW": 0.0, "RPBE": 0.0}, {"member": "Pt(PF3)4", "rev-vdW-DF2": 0.0, "r²SCAN+rVV10": 0.0, "optB88-vdW": 0.0, "RPBE": 0.0}, {"member": "Pt(acac)2", "note": "With shared crowding, 0 K. The precursor's own deposition leaves 0 K of rev-vdW-DF2's window if its carbon can also become graphite with no barrier. At 375 °C rev-vdW-DF2 favours solid C after Pt(acac)2, by 1.14 eV an atom. The model keeps such atoms on top, for another dose to remove, so a real film may be less pure, or that solid. The precursor's carbon has no sink in the model's main runs, so any that stays shuts the face, and limits the growth by assumption. A lack of deposition by the precursor alone, or a window's upper end, is therefore no sign that it's stable. In the other limit, if its carbon can also become graphite with no barrier, which may be too easy, the precursor alone first goes on depositing at 175 °C in rev-vdW-DF2. Only bare C atoms and chains become graphite, so any other fragments can jam the face, and delay that by over 100 K.", "rev-vdW-DF2": 75.0, "r²SCAN+rVV10": 100.0, "optB88-vdW": 25.0, "RPBE": 0.0}, {"member": "PtF6", "note": "PtF4 or PtF5 leaves as fast as its vapour pressure in the model allows at 50 to 75 °C in rev-vdW-DF2; 175 to 225 °C in r²SCAN+rVV10; 125 to 150 °C in optB88-vdW. That rate is an upper bound, and the pressure can be several powers of ten off, so any etching, onset or end of growth there is unsure. Near or below the simulated amounts of O*, DFT's layers rebuild the face or react, so their saturation is unsure, and a real face may go on reacting.", "rev-vdW-DF2": 0.0, "r²SCAN+rVV10": 0.0, "optB88-vdW": 25.0, "RPBE": 0.0}], "agreement": {"margin": 25.0, "all methods but RPBE": {"on_each_member's_sign": {"agree": 0, "disagree": 0, "too_close_to_tell": 8}, "on_each_pair's_order": {"agree": 0, "disagree": 0, "too_close_to_tell": 28}}, "all methods": {"on_each_member's_sign": {"agree": 0, "disagree": 0, "too_close_to_tell": 8}, "on_each_pair's_order": {"agree": 0, "disagree": 0, "too_close_to_tell": 28}}, "r²SCAN+rVV10 against rev-vdW-DF2": {"on_each_member's_sign": {"agree": 1, "disagree": 0, "too_close_to_tell": 7}, "on_each_pair's_order": {"agree": 7, "disagree": 0, "too_close_to_tell": 21}, "mean_difference": 6.25, "mean_absolute_difference_as_percent_of_the_mean_size": null, "mean_absolute_difference_in_changes_between_members_as_percent_of_their_mean_size": null}, "optB88-vdW against rev-vdW-DF2": {"on_each_member's_sign": {"agree": 0, "disagree": 0, "too_close_to_tell": 8}, "on_each_pair's_order": {"agree": 0, "disagree": 0, "too_close_to_tell": 28}, "mean_difference": -3.12, "mean_absolute_difference_as_percent_of_the_mean_size": null, "mean_absolute_difference_in_changes_between_members_as_percent_of_their_mean_size": null}, "RPBE against rev-vdW-DF2": {"on_each_member's_sign": {"agree": 0, "disagree": 0, "too_close_to_tell": 8}, "on_each_pair's_order": {"agree": 0, "disagree": 0, "too_close_to_tell": 28}, "mean_difference": -9.38, "mean_absolute_difference_as_percent_of_the_mean_size": null, "mean_absolute_difference_in_changes_between_members_as_percent_of_their_mean_size": null}}}]}